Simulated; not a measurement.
{"material": "C2/m SrBi₂O₄(100) on R-3m RbNdS₂(10-14)", "family": "junctions of semiconductors and insulators", "design": {"substrate": "RbNdS2", "film": "SrBi2O4", "fit": 1}, "method": "One abrupt interface between two stoichiometric slabs in vacuum, at 0 K, with the film strained to the substrate. Indices are on the axes of each space group's standard setting. Each crystal was relaxed beforehand in r²SCAN+rVV10 in VASP. The learned potential PET-MAD ranked its faces and endings, and with D3 chose the arrangement, and but for magnetic metals and some other magnets set the film's thinning and inner displacements and each slab's far face, which DFT holds as they are. r²SCAN+rVV10 in our DFT code (PAW, 480 eV, dipole correction) relaxed up to 6 Å on each side of the interface, and the same atoms of each slab alone, for up to three pairs of endings. The values are those of the pair with the highest work of separation less the cost of its two cuts, which is the potential's less what the bare slabs gain in DFT. Band edges are those of the unstrained bulk crystals in HSE06, plus any spin–orbit shift from r²SCAN in VASP, lined up by the atoms' potentials in each slab's middle, and followed to the interface along any field there.", "check_against_measurements": {"summary": "The valence offsets were compared with published measurements on 103 pairs, whatever face was measured, and the conduction offsets on 40, many of them derived from measured gaps. They were 0.91 and 0.93 eV off (root mean square). Half of the valence offsets were within 0.38 eV, but 19 missed by over 1 eV, and the worst by 3.9 eV. Sorted afterwards, those with a face that is said to be made neutral by a partly filled plane, or with a warning of a field, did no better than predicting no change, and those with a gap of over 6 eV were about 1.2 eV off. The work and the dipole are unchecked. About a fifth of the library was added after this comparison: most of its magnets, ordered alloys and semimetals, every crystal of over 24 atoms, and those with Pr, Nd or a noble gas.", "properties": {"valence offset": {"bar": "missed, with a mean error in a change of 0.92 eV, against a bar of 0.35 and 1.76 for predicting no change", "least_change_taken_as_resolved": "0.95 eV"}, "conduction offset": {"bar": "missed, with a mean error in a change of 0.70 eV, against a bar of 0.35 and 1.42 for predicting no change", "least_change_taken_as_resolved": "0.95 eV"}}}, "known_limit": "Our DFT code often warns that a k-mesh, which is shifted off Γ, lacks the crystal's symmetry. For 107 bulk crystals with that warning, the HSE06 gaps were within 0.1 eV of VASP's. Its effect on the slabs is untested.", "warnings": ["The 4f electrons of Nd are held in the core, as for a trivalent atom, by pslibrary's PAW files with an added f projector that was set by agreement with VASP.", "In real RbNdS₂, 4f levels can lie inside this gap, which may then be narrower, and neither code has them.", "Nothing tests how far the two crystals would react in time, or whether this interface could be grown. Other faces, endings or oxygen contents can give very different values."], "substrate": {"formula": "RbNdS2", "space_group": "R-3m", "lattice_lengths_A": [4.196, 4.196, 22.913], "face": "(10-14)", "cells_in_the_ending": 1, "outer_planes_before_relaxing": "RbNdS, S at 0.4 Å", "on_the_relaxed_bare_face": "each element's outermost atom lies at a depth of 0.0 Å for Rb, 0.0 Å for S and 0.4 Å for Nd", "hse06_gap_eV": 3.08, "r2scan_rvv10_gap_without_spin_orbit_coupling_eV": 2.53, "spin_orbit_coupling_included": true, "bare_ionisation_energy_eV": 5.21, "bare_electron_affinity_eV": 2.14}, "film": {"formula": "SrBi2O4", "space_group": "C2/m", "lattice_lengths_A": [19.207, 4.337, 6.036], "face": "(100)", "cells_in_the_ending": 1, "outer_planes_before_relaxing": "BiO₂, Bi at 0.4 Å, O at 1.9 Å, O at 2.5 Å", "on_the_relaxed_bare_face": "each element's outermost atom lies at a depth of 0.0 Å for Bi, 0.3 Å for O and 3.1 Å for Sr", "note": "The lattice lengths are the unstrained crystal's, and the bare levels the strained film's.", "hse06_gap_eV": 3.53, "r2scan_rvv10_gap_without_spin_orbit_coupling_eV": 2.99, "spin_orbit_coupling_included": true, "bare_ionisation_energy_eV": 5.4, "bare_electron_affinity_eV": 1.87}, "fit": "3 cells of SrBi₂O₄(100) on 2 of RbNdS₂(10-14), with [010] along [1-210], in 75.9 Å² and 132 atoms; the film is strained by −0.1% and −3.3% in the plane and +1.6% along its normal", "values": {"valence_offset_eV": -0.38, "conduction_offset_eV": 0.08, "work_of_separation_J_per_m2": 0.4, "shortest_distance_across_A": 2.59, "interface_dipole_eV": -0.19, "alignment": "between types I and II, as the two conduction edges are nearly level"}, "standard_errors": {}, "definitions": {"valence_offset_eV": "The film's valence edge less the substrate's.", "conduction_offset_eV": "The film's conduction edge less the substrate's.", "work_of_separation_J_per_m2": "The energy to part the interface into two relaxed slabs, with the film still strained.", "shortest_distance_across_A": "The shortest distance between an atom of the substrate and one of the film.", "interface_dipole_eV": "How far joining raises the film's levels against the substrate's, from where a common vacuum level puts them."}, "search": ["the learned potential PET-MAD, with D3's dispersion, relaxed 32 placings, and has a work of separation of 0.40 J/m² for this one", "RbNdS₂ ends, before relaxing and in one cell of its face, in RbNdS, S at 0.4 Å", "SrBi₂O₄ ends, before relaxing and in one cell of its face, in BiO₂, Bi at 0.4 Å, O at 1.9 Å, O at 2.5 Å", "the potential has no spin, and was given La in place of Nd"], "other_endings": [], "bonding": "shortest distance across 2.59 Å (O–Nd, the film's atom first); contacts within 1.17 times their covalent radii and 0.7 Å of both atoms' shortest: O–Nd 1.3 per nm² at 2.59 Å, Bi–Rb 5.3 per nm² at 3.42–4.26 Å, Bi–Nd 1.3 per nm² at 3.57 Å", "structure": {"cell_A": [[4.196, 0.0, 0.0], [0.0, 18.089, 0.0], [0.0, 0.0, 50.4]], "symbols": "S Rb Nd S S Rb Nd S S Rb Nd S S Rb Nd S S Rb Nd S S Rb Nd S S Rb Nd S S Rb Nd S S Rb Nd S S Rb Nd S S Rb Nd S S Rb Nd S Bi O O Bi O O Sr Sr O O Bi O O Bi Bi O O Bi O O Sr Sr O O Bi O O Bi Bi O O Bi O O Sr Sr O O Bi O O Bi Bi O O Bi O O Sr Sr O O Bi O O Bi Bi O O Bi O O Sr Sr O O Bi O O Bi Bi O O Bi O O Sr Sr O O Bi O O Bi", "substrate_atoms": 48, "positions_from_the_learned_potential_A": [[0.0, 1.72, 7.5], [2.1, 8.16, 7.51], [2.1, 3.55, 7.81], [0.0, 5.56, 7.86], [2.1, 3.72, 10.62], [0.0, 1.15, 10.77], [4.19, 5.73, 10.75], [2.1, 7.67, 10.94], [0.0, 5.79, 13.68], [2.1, 3.21, 13.89], [2.1, 7.73, 13.89], [4.2, 0.62, 14.1], [2.1, 7.74, 16.75], [4.2, 5.15, 16.96], [4.2, 0.63, 16.96], [2.1, 2.57, 17.16], [0.0, 0.66, 19.87], [2.1, 7.21, 20.03], [2.1, 2.62, 20.06], [4.19, 4.62, 20.16], [2.1, 2.78, 22.92], [0.01, 0.25, 23.19], [0.0, 4.77, 22.97], [2.1, 6.6, 23.28], [0.0, 10.76, 7.5], [2.1, 17.2, 7.51], [2.1, 12.59, 7.81], [0.0, 14.61, 7.86], [2.1, 12.76, 10.62], [0.0, 10.2, 10.77], [4.19, 14.78, 10.75], [2.1, 16.72, 10.94], [0.0, 14.84, 13.68], [2.1, 12.25, 13.89], [2.1, 16.77, 13.89], [4.2, 9.66, 14.1], [2.1, 16.78, 16.75], [4.2, 14.2, 16.96], [4.2, 9.67, 16.96], [2.1, 11.61, 17.16], [0.0, 9.73, 19.89], [2.1, 16.18, 20.15], [2.1, 11.71, 20.16], [4.19, 13.66, 20.35], [2.1, 11.76, 23.06], [0.0, 9.15, 23.25], [4.19, 13.79, 23.34], [2.1, 15.67, 23.45], [4.18, 15.87, 42.9], [2.08, 15.19, 42.55], [4.18, 13.74, 42.62], [2.08, 13.01, 42.43], [4.18, 16.59, 40.99], [2.09, 13.12, 40.42], [2.08, 15.53, 39.82], [4.18, 0.29, 39.22], [4.18, 14.75, 38.62], [2.09, 17.34, 38.05], [4.18, 14.87, 36.6], [2.08, 14.14, 36.36], [4.18, 0.64, 36.45], [2.09, 18.03, 36.12], [2.09, 15.2, 33.19], [4.18, 14.51, 32.87], [2.09, 13.06, 32.95], [4.18, 0.27, 32.71], [2.08, 15.89, 31.26], [4.18, 0.39, 30.7], [4.18, 14.84, 30.12], [2.09, 17.7, 29.51], [2.08, 14.03, 28.82], [4.18, 16.59, 28.38], [2.09, 14.17, 26.79], [4.19, 13.48, 25.95], [2.09, 17.98, 26.82], [4.18, 17.26, 26.46], [4.18, 9.84, 42.9], [2.08, 9.16, 42.55], [4.18, 7.71, 42.62], [2.08, 6.98, 42.43], [4.18, 10.56, 40.99], [2.09, 7.09, 40.42], [2.08, 9.5, 39.82], [4.18, 12.35, 39.22], [4.18, 8.72, 38.62], [2.09, 11.31, 38.05], [4.18, 8.84, 36.6], [2.08, 8.11, 36.36], [4.18, 12.7, 36.45], [2.09, 12.0, 36.12], [2.09, 9.17, 33.19], [4.18, 8.48, 32.87], [2.09, 7.03, 32.95], [4.18, 12.33, 32.71], [2.08, 9.86, 31.26], [4.18, 12.44, 30.7], [4.18, 8.85, 30.11], [2.09, 11.66, 29.5], [2.08, 8.11, 28.88], [4.19, 10.69, 28.29], [2.09, 8.16, 26.87], [4.18, 7.46, 26.64], [2.09, 12.0, 26.79], [4.19, 11.26, 26.34], [4.18, 3.81, 42.9], [2.08, 3.13, 42.55], [4.18, 1.68, 42.62], [2.08, 0.95, 42.43], [4.18, 4.53, 40.99], [2.09, 1.06, 40.42], [2.08, 3.47, 39.82], [4.18, 6.32, 39.22], [4.18, 2.69, 38.62], [2.09, 5.28, 38.05], [4.18, 2.81, 36.6], [2.08, 2.08, 36.36], [4.18, 6.67, 36.45], [2.09, 5.97, 36.12], [2.09, 3.14, 33.19], [4.18, 2.45, 32.87], [2.09, 1.0, 32.95], [4.18, 6.3, 32.71], [2.08, 3.83, 31.26], [4.18, 6.45, 30.7], [4.18, 2.78, 30.09], [2.08, 5.67, 29.53], [2.08, 2.0, 28.86], [4.18, 4.59, 28.35], [2.09, 2.08, 26.83], [4.18, 1.34, 26.46], [2.08, 5.98, 26.88], [4.18, 5.32, 26.46]], "relaxed_positions_A": [[0.0, 1.72, 7.5], [2.1, 8.16, 7.51], [2.1, 3.55, 7.81], [0.0, 5.56, 7.86], [2.1, 3.72, 10.62], [0.0, 1.15, 10.77], [4.19, 5.73, 10.75], [2.1, 7.67, 10.94], [0.0, 5.79, 13.68], [2.1, 3.21, 13.89], [2.1, 7.73, 13.89], [4.2, 0.62, 14.1], [2.1, 7.74, 16.75], [4.2, 5.15, 16.96], [4.2, 0.63, 16.96], [2.1, 2.57, 17.16], [-0.0, 0.66, 19.83], [2.1, 7.19, 20.0], [2.1, 2.56, 20.0], [4.19, 4.55, 20.11], [2.1, 2.72, 22.86], [-0.0, 0.19, 23.09], [-0.0, 4.67, 22.82], [2.1, 6.47, 23.27], [0.0, 10.76, 7.5], [2.1, 17.2, 7.51], [2.1, 12.59, 7.81], [0.0, 14.61, 7.86], [2.1, 12.76, 10.62], [0.0, 10.2, 10.77], [4.19, 14.78, 10.75], [2.1, 16.72, 10.94], [0.0, 14.84, 13.68], [2.1, 12.25, 13.89], [2.1, 16.77, 13.89], [4.2, 9.66, 14.1], [2.1, 16.78, 16.75], [4.2, 14.2, 16.96], [4.2, 9.67, 16.96], [2.1, 11.61, 17.16], [-0.0, 9.72, 19.86], [2.1, 16.14, 20.1], [2.1, 11.66, 20.12], [4.19, 13.59, 20.32], [2.09, 11.71, 23.02], [-0.0, 9.05, 23.18], [4.19, 13.71, 23.23], [2.09, 15.58, 23.42], [4.19, 15.85, 42.79], [2.09, 15.16, 42.44], [4.19, 13.72, 42.51], [2.09, 12.98, 42.32], [4.18, 16.57, 40.88], [2.09, 13.1, 40.31], [2.09, 15.5, 39.71], [4.19, 0.27, 39.11], [4.19, 14.72, 38.5], [2.09, 17.31, 37.94], [4.18, 14.85, 36.49], [2.09, 14.12, 36.25], [4.19, 0.62, 36.34], [2.09, 18.01, 36.01], [2.09, 15.18, 33.08], [4.19, 14.48, 32.76], [2.09, 13.04, 32.84], [4.19, 0.25, 32.6], [2.08, 15.87, 31.15], [4.19, 0.37, 30.6], [4.18, 14.82, 29.99], [2.09, 17.69, 29.4], [2.09, 14.01, 28.68], [4.18, 16.59, 28.28], [2.09, 14.13, 26.64], [4.19, 13.43, 25.8], [2.09, 17.96, 26.73], [4.18, 17.25, 26.36], [4.19, 9.82, 42.79], [2.09, 9.13, 42.44], [4.19, 7.69, 42.51], [2.09, 6.95, 42.32], [4.18, 10.54, 40.88], [2.09, 7.07, 40.31], [2.09, 9.47, 39.71], [4.19, 12.33, 39.11], [4.19, 8.69, 38.5], [2.09, 11.28, 37.94], [4.18, 8.82, 36.49], [2.09, 8.09, 36.25], [4.19, 12.68, 36.34], [2.09, 11.98, 36.01], [2.09, 9.15, 33.08], [4.19, 8.45, 32.76], [2.09, 7.01, 32.84], [4.19, 12.31, 32.6], [2.08, 9.84, 31.15], [4.19, 12.41, 30.59], [4.19, 8.82, 29.99], [2.09, 11.64, 29.36], [2.09, 8.09, 28.78], [4.19, 10.66, 28.16], [2.09, 8.13, 26.76], [4.19, 7.43, 26.55], [2.09, 11.97, 26.67], [4.19, 11.24, 26.2], [4.19, 3.79, 42.79], [2.09, 3.1, 42.44], [4.19, 1.66, 42.51], [2.09, 0.92, 42.32], [4.18, 4.51, 40.88], [2.09, 1.04, 40.31], [2.09, 3.44, 39.71], [4.19, 6.3, 39.11], [4.19, 2.66, 38.5], [2.09, 5.25, 37.94], [4.18, 2.79, 36.49], [2.09, 2.06, 36.25], [4.19, 6.65, 36.34], [2.09, 5.95, 36.01], [2.09, 3.12, 33.08], [4.19, 2.42, 32.76], [2.09, 0.98, 32.84], [4.19, 6.28, 32.6], [2.08, 3.81, 31.15], [4.19, 6.42, 30.59], [4.18, 2.77, 29.98], [2.09, 5.64, 29.4], [2.09, 1.99, 28.77], [4.19, 4.56, 28.22], [2.09, 2.07, 26.74], [4.19, 1.33, 26.4], [2.09, 5.95, 26.79], [4.19, 5.31, 26.33]], "largest_force_eV_per_A": 0.051}, "run_times": ["structure search with the learned potential PET-MAD and D3 (132 atoms): 458 s on 16 vCPUs (AMD EPYC).", "r²SCAN+rVV10 potentials and edges of a bulk crystal in our DFT code, 2 runs (4 to 14 atoms): 6 to 9 s each on 16 vCPUs (AMD EPYC).", "HSE06 band edges of a bulk crystal in our DFT code (4 atoms): 14 s on 16 vCPUs (AMD EPYC).", "HSE06 band edges of a bulk crystal in our DFT code (14 atoms): 13 s on 16 vCPUs (AMD EPYC).", "r²SCAN+rVV10 relaxation of a slab in our DFT code, 3 runs (48 to 132 atoms): 92 to 591 s each on 16 vCPUs (AMD EPYC).", "r²SCAN+rVV10 single point of a slab in our DFT code, 3 runs (48 to 132 atoms): 37 to 174 s each on 16 vCPUs (AMD EPYC)."]}